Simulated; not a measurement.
{"series": "Local modes of S_P–H_i(0) across hosts", "what_changes": "the host", "about": "These values are gathered from the members' own records, and the series may have further members that aren't given here. A pair of members is compared in the methods that have both. The methods disagree on it if two put it in opposite orders, each by more than any stated margin, and it's otherwise too close to tell if one is within that margin. Signs are counted likewise. A percentage is null where the mean size is within the margin. Agreement between methods doesn't show that they're right.", "quantities": [{"quantity": "the harmonic wavenumber of the highest local vibrational mode of the defect's light atoms and their neighbours, in cm⁻¹", "methods_and_checks": ["Plane-wave PAW DFT in VASP, by finite displacements, in cells of 64 to 224 sites. Each method relaxes the defect itself, on one fixed lattice. A mode counts as local only outside the host's phonon bands, so a defect with none may still vibrate faster than one whose mode lies in a gap between them. Another method's value is for the mode that is highest in r²SCAN, though it may not be that method's own highest. It's r²SCAN's value times their ratio, which may be from a smaller cell or fewer k-points. A small v is a vacancy. For modes of H, r²SCAN passed a check against 43 measured lines, mostly stretches, in Si, Ge, III–V and II–VI compounds and oxides. Taking the anharmonic fundamental where one is given, it was 3.3% off on average and 12% at worst, and its changes between defects in one host were 15% off, with the right sign in all 61 that were over 3%. Ten of those stretches have only a harmonic value, which was 5% too high on average. With the same anharmonic shifts, HSE06 was about 4% off (mostly too high), PBEsol 6% (mostly too low) and RPBE 3%."], "members": [{"member": "zinc-blende GaP", "note": "In r²SCAN it lies 326% above the host's phonon bands. The light atom with the largest share is H (99%), which is nearest to Ga at 1.62 Å.", "r²SCAN": 1695.0, "HSE06": 1673.0, "PBEsol": 1577.0, "RPBE": 1577.0}, {"member": "zinc-blende InP", "note": "In r²SCAN it lies 291% above the host's phonon bands. The light atom with the largest share is H (99%), which is nearest to In at 1.87 Å. Its form may be metastable in r²SCAN.", "r²SCAN": 1335.0, "HSE06": 1359.0, "PBEsol": 1274.0, "RPBE": 1258.0}], "agreement": {"margin": 10.0, "all methods": {"on_each_member's_sign": {"agree": 2, "disagree": 0}, "on_each_pair's_order": {"agree": 1, "disagree": 0}}, "HSE06 against r²SCAN": {"on_each_member's_sign": {"agree": 2, "disagree": 0}, "on_each_pair's_order": {"agree": 1, "disagree": 0}, "mean_difference": 1.0, "mean_absolute_difference_as_percent_of_the_mean_size": 1.5, "mean_absolute_difference_in_changes_between_members_as_percent_of_their_mean_size": 12.8}, "PBEsol against r²SCAN": {"on_each_member's_sign": {"agree": 2, "disagree": 0}, "on_each_pair's_order": {"agree": 1, "disagree": 0}, "mean_difference": -89.5, "mean_absolute_difference_as_percent_of_the_mean_size": 5.9, "mean_absolute_difference_in_changes_between_members_as_percent_of_their_mean_size": 15.8}, "RPBE against r²SCAN": {"on_each_member's_sign": {"agree": 2, "disagree": 0}, "on_each_pair's_order": {"agree": 1, "disagree": 0}, "mean_difference": -97.5, "mean_absolute_difference_as_percent_of_the_mean_size": 6.4, "mean_absolute_difference_in_changes_between_members_as_percent_of_their_mean_size": 11.4}}}]}